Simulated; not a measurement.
{"property": "nucleation of a metal on a surface: a small cluster, flat against heaped", "metal": "Re", "atoms": 6, "substrate": "Cu(111)", "series": ["Re clusters on Cu(111), by the number of atoms", "Clusters of 6 atoms on Cu(111), by the metal", "Clusters of 6 Re atoms, by the substrate"], "slab": "The slab was cut from the bulk crystal, and its lowest 32 atoms are held. Its cell has 64 atoms.", "method": "Plane-wave PAW DFT, with a dipole correction, a 3×3 k-mesh and 0.15 eV of Gaussian smearing, from which the energies are extrapolated to none. r²SCAN+rVV10 (cutoff 450 eV) chose the structures. RPBE (420 eV) and PBEsol (420 eV) relaxed those again wherever they give a value, with no wider search. Each of these has its own lattice constant. In the DFT code each final energy had a search for lower electronic states with collinear spins, which doesn't try every magnetic order. There is no spin–orbit, zero-point or thermal term, and no vibrations were calculated. The free atom is in each method's lowest state, which needn't be the real atom's.", "search": "The learned potentials PET-MAD-S v1.6.0 and PET-OMat-S v1.0.0 (with D3) relaxed 240 random, grown and altered starts, and any that split or came within 4.3 Å of its periodic image was dropped. r²SCAN+rVV10 at 450 eV on a 2×2 k-mesh shifted off Γ began to relax 17 of their low structures, and went on with 6, of which 4 had the full settings. A potential also chose some of the relaxations' steps, but every structure here ends on DFT's own forces (at most 0.06 eV/Å, or 0.08 in the other relaxed methods).", "definitions": "A cluster is heaped if an atom sits on top of others, or stands over 1.2 Å above one and clearly further from the slab, so an upright one counts. Any other is called flat, and can be tilted, puckered or even three-dimensional. Either may be a saddle. One under which a bond of the slab has parted counts apart, as reacted. Reactions, alloying and defects weren't searched for. But for their difference, the energies are of the lower of flat and heaped, and a positive binding is a gain.", "known_errors": "This method missed our own marks against measurements. In r²SCAN+rVV10, dimers' binding on metals had a median error of 47% (0.09 eV; always guessing the measured median gives 34%), too strong in 6 of 14, with the right sign in 10 of 11 changes over 0.1 eV. Lone atoms' binding, nearly all on metals, had a median error of 26% (0.53 eV; always guessing the measured median gives 15%), too strong in 21 of 26, with the right sign in 48 of 62 changes over 0.1 eV. Whether the flat cluster of six is the lower gave the observed wetting in 50 of 59 pairs, and wrongly said 'wets' in 9 and 'does not wet' in 0, while guessing that metals alone are wetted gets 50. No nitride, silica or passivated face was among these. A search of twice the effort from another seed, on 25 random pairs of this sort, ended over 0.1 eV lower for 8 of 129 structures and as much higher for 1 (by at most 1.2 eV, or 11% of that one's binding against free atoms). It found 6 forms that the first hadn't, and missed 3. With a denser mesh (and a metal one layer thicker) or a wider sheet, the binding per atom of 12 clusters of four against free atoms moved by at most 0.09 eV (2%). Heaped less flat moved by at most 0.11 eV (10% of its mean size), but for one case whose new search missed the lowest heap, by 2.0 eV.", "doubts": ["Some of these results are doubtful; see the notes after them."], "energies_eV": {"heaped less flat, for the whole cluster (positive if flat is lower)": {"r²SCAN+rVV10": 0.12, "RPBE": -0.06, "PBEsol": 0.0}, "binding per atom, against lone adatoms": {"r²SCAN+rVV10": 2.46, "RPBE": 2.55, "PBEsol": 3.05}, "binding of the last atom, against a lone adatom": {"r²SCAN+rVV10": 3.27, "RPBE": 3.01, "PBEsol": 3.63}, "energy per atom over the bulk metal": {"r²SCAN+rVV10": 2.37, "RPBE": 2.21, "PBEsol": 2.41}, "binding per atom, against free atoms": {"r²SCAN+rVV10": 5.59, "RPBE": 4.83, "PBEsol": 6.38}, "binding against two clusters, of 4 and 2 atoms": {"r²SCAN+rVV10": 3.34, "RPBE": 3.09, "PBEsol": 3.38}, "binding against two clusters, of 3 and 3 atoms": {"r²SCAN+rVV10": 3.83, "RPBE": 3.75, "PBEsol": 4.19}}, "agreement_on_the_sign": {"heaped less flat, for the whole cluster (positive if flat is lower)": "the methods disagree", "binding per atom, against lone adatoms": "all 3 methods agree"}, "structures_in_r²SCAN+rVV10": {"surface_cell_ang": [[10.07, 0.0], [5.04, 8.72]], "flat": {"shape": "planar", "raised_atoms": 0, "distances_between_neighbours_ang": [2.28, 2.28, 2.38, 2.38, 2.42, 2.48, 2.52, 2.85, 2.92], "each_atom's_nearest_in_the_slab_ang": ["Cu 2.53, Cu 2.62, Cu 2.68", "Cu 2.52, Cu 2.54, Cu 2.88", "Cu 2.54, Cu 2.57, Cu 2.60", "Cu 2.54, Cu 2.56, Cu 2.82", "Cu 2.55, Cu 2.57, Cu 2.71", "Cu 2.51, Cu 2.58, Cu 2.71"], "heights_over_the_clean_slab's_highest_atom_but_H_ang": [2.06, 2.15, 2.06, 2.14, 2.16, 2.12], "largest_move_of_a_slab_atom_but_H_ang": 0.23, "bader_charge_e": 0.24, "atoms'_Hirshfeld_moments_muB": [0.0, 1.2, 0.9, -0.3, 0.7, 1.2], "moment_of_the_cell_muB": 4.0, "work_function_eV": 4.7, "binding_within_the_cluster_lifted_off_and_frozen_eV": 19.68, "binding_of_that_frozen_cluster_to_the_slab_eV": 13.86, "distance_to_its_periodic_image_ang": 4.8, "atoms_from_its_middle_ang": ["Re 0.43 0.58 -0.05", "Re 1.34 -2.19 0.04", "Re -0.98 -1.34 -0.06", "Re 2.63 -0.31 0.02", "Re -1.01 2.52 0.05", "Re -2.42 0.74 0.00"], "nearest_slab_atoms_ang": ["Cu -3.58 -0.05 -2.08", "Cu 0.16 -2.28 -2.19", "Cu 1.52 -0.07 -2.24", "Cu -1.04 0.00 -2.21", "Cu 2.81 -2.22 -2.05", "Cu 0.28 2.18 -2.13", "Cu 4.07 -0.03 -2.07", "Cu -2.33 -2.23 -2.05", "Cu -2.35 2.21 -2.12", "Cu -1.02 4.32 -1.98", "Cu 1.52 -4.32 -1.90", "Cu 2.76 2.10 -2.00"]}, "heaped": {"shape": "three-dimensional", "raised_atoms": 1, "distances_between_neighbours_ang": [2.34, 2.34, 2.35, 2.35, 2.42, 2.47, 2.48, 2.63, 2.63, 2.66], "each_atom's_nearest_in_the_slab_ang": ["Cu 2.49, Cu 2.58, Cu 2.77", "Cu 2.54, Cu 2.61, Cu 2.64", "Cu 2.54, Cu 2.61, Cu 2.64", "Cu 2.49, Cu 2.59, Cu 2.76", "Cu 3.75", "Cu 2.58, Cu 2.58, Cu 2.59"], "heights_over_the_clean_slab's_highest_atom_but_H_ang": [2.07, 2.13, 2.13, 2.07, 3.69, 2.02], "largest_move_of_a_slab_atom_but_H_ang": 0.2, "bader_charge_e": 0.53, "atoms'_Hirshfeld_moments_muB": [0.8, -0.4, -0.4, 0.8, 1.3, -0.5], "moment_of_the_cell_muB": 1.6, "work_function_eV": 4.63, "binding_within_the_cluster_lifted_off_and_frozen_eV": 20.86, "binding_of_that_frozen_cluster_to_the_slab_eV": 12.56, "distance_to_its_periodic_image_ang": 6.2, "atoms_from_its_middle_ang": ["Re 1.93 -0.64 -0.28", "Re 1.21 1.58 -0.22", "Re -1.21 1.58 -0.22", "Re -1.93 -0.64 -0.28", "Re 0.00 0.09 1.34", "Re 0.00 -1.97 -0.33"], "nearest_slab_atoms_ang": ["Cu 1.28 -1.52 -2.52", "Cu -1.28 -1.52 -2.52", "Cu 1.24 3.00 -2.33", "Cu -1.24 3.00 -2.33", "Cu 2.55 0.78 -2.35", "Cu -2.55 0.78 -2.35", "Cu 0.00 -3.68 -2.28", "Cu 0.00 0.71 -2.36", "Cu -3.77 -1.41 -2.20", "Cu 3.77 -1.41 -2.20"]}}, "lone_adatom": {"binding_against_the_free_atom_eV": {"r²SCAN+rVV10": 3.13, "RPBE": 2.28, "PBEsol": 3.32}, "in_r²SCAN+rVV10": {"each_atom's_nearest_in_the_slab_ang": ["Cu 2.47, Cu 2.47, Cu 2.47"], "heights_over_the_clean_slab's_highest_atom_but_H_ang": [1.94], "largest_move_of_a_slab_atom_but_H_ang": 0.06, "bader_charge_e": 0.16, "atoms'_Hirshfeld_moments_muB": [4.0], "moment_of_the_cell_muB": 4.8, "work_function_eV": 4.37}}, "free_atom's_unpaired_electrons": {"r²SCAN+rVV10": 5.0, "RPBE": 5.0, "PBEsol": 5.0}, "bulk_metal_cohesive_energy_eV": {"r²SCAN+rVV10": 7.96, "RPBE": 7.04, "PBEsol": 8.79}, "clean_slab_in_r²SCAN+rVV10": {"work_function_eV": 4.93}, "other_runs": "Those of the lone adatom, the clean slab and the other references are in this pair's record of two atoms, and each smaller cluster's in its own.", "notes_on_the_results": {"doubts": ["With 6 Re a learned potential gave a lower structure that came too near its periodic image, such as an endless chain, so a larger cell may hold a lower and longer shape."]}, "run_times": ["search for a cluster's structures on the learned potential PET-MAD-S v1.6.0 (70 atoms): 825 s on 8 vCPUs (AMD EPYC).", "search for a cluster's structures on the learned potential PET-OMat-S v1.0.0 (70 atoms): 463 s on 8 vCPUs (AMD EPYC).", "r²SCAN+rVV10 points of a first look at a cluster (first steps chosen on PET-MAD-S v1.6.0, corrected to them), in the DFT code, 8 runs (70 atoms): 197 to 1,032 s each on 8 vCPUs (AMD EPYC, AMD EPYC 9755, Intel Xeon).", "r²SCAN+rVV10 points of a first look at a cluster (first steps chosen on PET-OMat-S v1.0.0, corrected to them), in the DFT code, 9 runs (70 atoms): 185 to 1,194 s each on 8 vCPUs (AMD EPYC, AMD EPYC 9755, Intel Xeon).", "r²SCAN+rVV10 points that relax a cluster (first steps chosen on PET-MAD-S v1.6.0, corrected to them), in the DFT code, 2 runs (70 atoms): 918 to 1,756 s each on 8 vCPUs (AMD EPYC, Intel Xeon).", "r²SCAN+rVV10 points that relax a cluster, with the search for lower states (first steps chosen on PET-OMat-S v1.0.0, corrected to them), in the DFT code, 2 runs (70 atoms): 1,422 to 1,468 s each on 16 vCPUs (AMD EPYC, Intel Xeon).", "r²SCAN+rVV10 points that relax a cluster, with the search for lower states (first steps chosen on PET-MAD-S v1.6.0, corrected to them), in the DFT code, 2 runs (70 atoms): 2,869 to 3,349 s each on 16 vCPUs (AMD EPYC, Intel Xeon).", "RPBE points that relax a cluster, with the search for lower states (first steps chosen on PET-OMat-S v1.0.0, corrected to them), in the DFT code (70 atoms): 1,492 s on 16 vCPUs (AMD EPYC 9755).", "PBEsol points that relax a cluster, with the search for lower states (first steps chosen on PET-OMat-S v1.0.0, corrected to them), in the DFT code (70 atoms): 862 s on 16 vCPUs (Intel Xeon).", "r²SCAN+rVV10 single points of a cluster lifted off its slab, with the search for lower states, in the DFT code, 2 runs (6 atoms): 352 to 838 s each on 8 vCPUs (AMD EPYC 9755).", "RPBE points that relax a cluster, with the search for lower states (first steps chosen on PET-MAD-S v1.6.0, corrected to them), in the DFT code (70 atoms): 651 s on 16 vCPUs (AMD EPYC).", "PBEsol points that relax a cluster, with the search for lower states (first steps chosen on PET-MAD-S v1.6.0, corrected to them), in the DFT code (70 atoms): 733 s on 16 vCPUs (Intel Xeon)."]}